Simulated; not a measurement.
{"property": "segregation of a dopant, solute or vacancy to a planar fault", "host": "Si", "host_structure": "diamond-cubic", "fault": "extrinsic stacking fault on (1 1 1)", "guest": "interstitial Cu, at a charge of +1", "series": ["Interstitials at the extrinsic stacking fault on (1 1 1) in diamond-cubic Si"], "definition": "A segregation energy is that of the cell with the guest at a site, less that with it at the reference, 13.0 Å from the fault's middle. A negative one means that the fault binds the guest. The cell has a uniform background of opposite charge, and no free carriers. The record is for this charge alone, which needn't be the stable one.", "method": "r²SCAN in VASP 6.6.1, with plane waves and PAW, in a fixed periodic cell of 240 sites, in which the faults lie 31 Å apart and the guest 13.3 Å from its images. The learned potential PET-MAD, which knows no charge, relaxed 17 starts, in the empty spheres and bonds near the fault and far from it. r²SCAN relaxed every atom from 15 starts, among them the potential's lowest forms, shaken and without symmetry. It took the PAW files Si and Cu, and our own optimiser moved the atoms. Any Bader charges are critic2's, on VASP's grid, and any moments are within the PAW spheres. The plane waves had a cutoff of 370 eV, with Gaussian smearing of 0.01 eV, and energies are taken to zero width. The k-mesh was 2×2×1, shifted off Γ. Each final structure was run with and without spin, unless it had closed shells and a gap of over 0.4 eV, and the lower state kept. HSE06 and PBEsol repeated the main sites as single points on r²SCAN's structures, at 370 and 370 eV. The structures were scaled by 0.999 for PBEsol, which brings the pure host to that functional's own volume. HSE06 began from r²SCAN's spin, at the one k-point (¼, ¼, ¼) and with a coarser grid for the orbitals, and its energies add r²SCAN's change from those to its own mesh and grid. There is no spin–orbit coupling, and no vibration or temperature. Neighbours are listed out to 2.87 Å, or to 1.22 times the nearest one's distance if that is more. The clean fault's and the perfect crystal's values are from smaller cells, with their own meshes and cutoffs. VASP's warning BRMIX is harmless where it comes from starting a charged cell with neutral atoms' densities.", "known_errors": "No segregation energy has been checked against a measurement. Wider or longer cells moved ten guests' energies by 0.003 eV (3%) on average, and at most by 0.019. A search with about three times the starts, and harder shakes, changed one of 32 cases drawn at random by over 0.01 eV: an interstitial H, by 0.08. None of those guests had a lone pair. Any checks and tests that are quoted were made in another program, our DFT code, on like cells. On 33 cases in semiconductors, the two programs' segregation energies differed on average by 0.005 eV (2%) in r²SCAN and 0.004 (2%) in HSE06, and at most by 0.04 of 1.5 eV.", "segregation_energy_on_the_lowest_site_found_in_or_beside_the_fault_eV": {"r2SCAN": -0.048, "HSE06": -0.04, "PBEsol": -0.051}, "agreement": "The methods agree on the sign. They span 0.011, or 24% of their mean size.", "sites": [{"height_ang": 0.03, "segregation_energy_eV": {"r2SCAN": 0.021}, "r2SCAN": {"neighbours_ang": "3 Si at 2.344, 2 Si at 2.365, 1 Si at 2.372", "bader_charge_e": 0.0, "gap_on_a_mesh_that_misses_the_band_edges_eV": 0.93}}, {"height_ang": -0.37, "segregation_energy_eV": {"r2SCAN": -0.048, "HSE06": -0.04, "PBEsol": -0.051}, "r2SCAN": {"neighbours_ang": "1 Si at 2.413, 1 Si at 2.421, 1 Si at 2.430, 1 Si at 2.437, 1 Si at 2.714, 1 Si at 2.727, 1 Si at 2.735, 1 Si at 2.745, 1 Si at 2.754, 1 Si at 2.766", "bader_charge_e": 0.2, "gap_on_a_mesh_that_misses_the_band_edges_eV": 0.88}}, {"height_ang": 1.68, "segregation_energy_eV": {"r2SCAN": 0.003}, "r2SCAN": {"neighbours_ang": "3 Si at 2.340, 3 Si at 2.367", "bader_charge_e": 0.0, "gap_on_a_mesh_that_misses_the_band_edges_eV": 0.86}}, {"height_ang": 3.15, "segregation_energy_eV": {"r2SCAN": 0.035}, "r2SCAN": {"neighbours_ang": "2 Si at 2.279, 4 Si at 2.371", "bader_charge_e": -0.1, "gap_on_a_mesh_that_misses_the_band_edges_eV": 0.92}}, {"height_ang": 3.15, "segregation_energy_eV": {"r2SCAN": 0.221}, "r2SCAN": {"neighbours_ang": "4 Si at 2.536, 2 Si at 2.564, 1 Si at 2.976, 1 Si at 2.981, 2 Si at 3.006, 2 Si at 3.012", "bader_charge_e": 0.3, "gap_on_a_mesh_that_misses_the_band_edges_eV": 0.59}}, {"height_ang": -4.64, "segregation_energy_eV": {"r2SCAN": 0.009}, "r2SCAN": {"neighbours_ang": "3 Si at 2.341, 2 Si at 2.364, 1 Si at 2.368", "bader_charge_e": 0.0, "gap_on_a_mesh_that_misses_the_band_edges_eV": 0.82}}, {"height_ang": -12.56, "segregation_energy_eV": {"r2SCAN": 0.074}, "r2SCAN": {"neighbours_ang": "2 Si at 2.348, 1 Si at 2.352, 3 Si at 2.360", "bader_charge_e": 0.0, "gap_on_a_mesh_that_misses_the_band_edges_eV": 0.77}}, {"height_ang": -12.96, "role": "the reference", "stands_at_eV": 0.0, "r2SCAN": {"neighbours_ang": "2 Si at 2.414, 1 Si at 2.430, 1 Si at 2.442, 1 Si at 2.711, 1 Si at 2.729, 1 Si at 2.737, 1 Si at 2.744, 1 Si at 2.752, 1 Si at 2.770", "bader_charge_e": 0.2, "gap_on_a_mesh_that_misses_the_band_edges_eV": 0.69}}, {"height_ang": -15.33, "segregation_energy_eV": {"r2SCAN": 0.0}, "r2SCAN": {"neighbours_ang": "1 Si at 2.414, 1 Si at 2.421, 1 Si at 2.429, 1 Si at 2.436, 1 Si at 2.723, 1 Si at 2.729, 2 Si at 2.740, 1 Si at 2.751, 1 Si at 2.758", "bader_charge_e": 0.2, "gap_on_a_mesh_that_misses_the_band_edges_eV": 0.68}}, {"height_ang": 15.66, "segregation_energy_eV": {"r2SCAN": 0.071}, "r2SCAN": {"neighbours_ang": "3 Si at 2.338, 2 Si at 2.383, 1 Si at 2.387", "bader_charge_e": 0.0, "gap_on_a_mesh_that_misses_the_band_edges_eV": 0.76}}], "clean_fault_r2SCAN": {"energy_mJ_per_m2": 42.3, "expansion_along_the_normal_ang": 0.036, "volume_for_each_site_ang3": 20.15}, "perfect_crystal_r2SCAN": {"space_group": "Fd-3m (227)", "unstrained_cell_to_which_the_indices_refer": {"a_ang": 5.44, "b_ang": 5.44, "c_ang": 5.44, "alpha": 90.0, "beta": 90.0, "gamma": 90.0}, "bulk_modulus_at_fixed_shape_and_sites_GPa": 98, "unstrained_gap_on_its_own_denser_mesh_eV": 0.78}, "structures_r2SCAN": {"about": "The atoms are those nearest the guest, in Å from it, with z along the fault's normal.", "cell_ang": [[11.54, -6.663, 0.0], [0.0, 13.325, 0.0], [0.0, 0.0, 31.444]], "at_a_height_of_-0.37_ang": ["Cu 0.000 0.000 0.000", "Si -0.015 0.001 2.413", "Si 1.966 -1.143 -0.830", "Si -0.016 2.285 -0.829", "Si -1.989 -1.138 -0.827", "Si 1.922 -1.117 1.558", "Si -0.015 2.237 1.559", "Si -1.950 -1.116 1.559", "Si 1.922 1.119 -1.609", "Si -0.013 -2.235 -1.609", "Si -1.951 1.120 -1.609"], "at_the_reference": ["Cu 0.000 0.000 0.000", "Si 0.026 -0.001 2.413", "Si -1.959 1.144 -0.831", "Si 0.025 -2.284 -0.829", "Si 1.996 1.137 -0.827", "Si -1.914 1.117 1.562", "Si 0.025 -2.238 1.562", "Si -1.913 -1.118 -1.606", "Si 1.960 1.116 1.562", "Si 0.021 2.235 -1.606", "Si 1.960 -1.121 -1.605"]}, "run_times": ["r²SCAN relaxation of the perfect crystal, in VASP (2 atoms): 40 s on 16 vCPUs (AMD EPYC).", "r²SCAN relaxation of a fault, with single points of it and of the perfect crystal, in VASP (20 atoms): 206 s on 32 vCPUs (AMD EPYC).", "a search of a guest's sites and forms on the learned potential PET-MAD (240 atoms): 190 s on 16 vCPUs (AMD EPYC).", "r²SCAN runs of the wide cell without a guest, in VASP, 2 runs (240 atoms): 1,327 to 2,368 s each on 32 vCPUs (AMD EPYC).", "r²SCAN relaxation and single point of a guest at one site, in VASP, 15 runs (241 atoms): 2,263 to 13,654 s each on 32 vCPUs (AMD EPYC, Intel Xeon).", "HSE06 single points on r²SCAN's structures, in VASP, 2 runs (241 atoms): 2,443 to 2,998 s each on 32 vCPUs (AMD EPYC).", "PBEsol search for the perfect crystal's volume, in VASP (2 atoms): 10 s on 16 vCPUs (Intel Xeon).", "PBEsol single points on r²SCAN's structures, in VASP, 2 runs (241 atoms): 624 to 808 s each on 32 vCPUs (AMD EPYC)."]}